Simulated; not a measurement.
{"material": "amorphous Sb₁₅Ge₅Te₅₄.₄Se₂₅.₆", "family": "chalcogenide glasses", "design": {"Ge": 5, "As": 0, "Sb": 15, "Si": 0, "Ga": 0, "chalcogens": {"Te": 68, "Se": 32}}, "nominal_atomic_percent": {"Sb": 15, "Ge": 5, "Te": 54.4, "Se": 25.6}, "method": "One small cell of this glass, which a learned potential quenched from the melt. r²SCAN-D3 in the DFT code relaxed the atoms without spin, in a cell whose volume the potential had set, and HSE06 was run on the result. A gap lies between a cell's highest filled and lowest empty levels at Γ. The gap without tail states leaves about four orbitals per hundred atoms out of each band. The formation energy is from the elements' crystals, with no correction. The quench is many orders of magnitude faster than any real melt's, and the glass has no hydrogen or pores, so a deposited film may be denser or lighter. This composition may crystallise or unmix when it is really melted. In tests r²SCAN-D3 lowered the potential's resting cells by 20 to 75 meV/atom, so the potential's structures are approximate.", "check_against_measurements": "None of these values has been checked against measurements.", "atoms_in_the_cell": {"Ge": 4, "Sb": 12, "Se": 20, "Te": 43}, "shows_crystalline_order": false, "formation_energy_ev_per_atom": -0.012, "r2scan_gap_ev": 0.478, "r2scan_gap_without_tail_states_ev": 1.045, "hse06_gap_ev": 0.672, "hse06_gap_without_tail_states_ev": 1.401, "relaxation": {"converged": true, "steps": 24, "energy_change_ev": -3.59, "largest_force_left_ev_per_angstrom": 0.05}, "structure_from_the_learned_potential": {"cubic_cell_side_angstrom": 13.894, "positions_angstrom": {"Ge": [[5.012, 9.007, 2.617], [5.303, 6.195, 4.691], [2.708, 12.74, 9.665], [10.904, 8.185, 5.648]], "Sb": [[11.437, 10.691, 2.249], [11.46, 6.87, 12.604], [2.681, 12.047, 4.368], [6.294, 13.588, 9.656], [11.211, 3.938, 1.506], [8.032, 6.135, 6.886], [7.878, 5.905, 12.928], [0.799, 8.842, 3.165], [10.485, 1.517, 4.529], [9.3, 13.291, 13.569], [1.823, 0.786, 1.507], [13.25, 12.098, 11.513]], "Se": [[9.725, 6.746, 0.711], [2.924, 5.973, 4.981], [9.664, 5.809, 11.039], [3.179, 12.478, 1.854], [9.109, 13.638, 3.187], [9.789, 6.195, 4.93], [3.567, 9.441, 4.498], [3.851, 9.524, 0.627], [0.201, 11.248, 3.902], [9.278, 12.922, 10.965], [12.458, 8.379, 1.782], [12.056, 1.674, 2.488], [12.069, 13.565, 5.647], [5.654, 6.703, 2.395], [6.858, 10.498, 2.642], [6.37, 7.924, 5.946], [12.945, 3.448, 6.691], [4.084, 0.204, 8.308], [7.365, 1.511, 8.06], [10.098, 10.067, 4.468]], "Te": [[10.814, 9.574, 11.861], [6.338, 12.864, 13.716], [3.281, 7.094, 13.66], [10.347, 12.646, 7.331], [4.168, 2.413, 1.877], [5.559, 1.146, 12.236], [3.01, 6.116, 7.575], [9.225, 10.275, 0.205], [0.854, 11.901, 8.005], [7.413, 11.215, 8.144], [5.511, 4.247, 10.927], [8.526, 3.896, 2.971], [12.382, 2.514, 11.651], [1.812, 9.264, 7.865], [11.157, 0.315, 9.6], [13.841, 1.307, 7.865], [1.555, 0.1, 11.649], [0.988, 10.471, 13.181], [12.418, 13.2, 0.059], [7.278, 2.758, 0.801], [12.8, 5.261, 3.744], [13.376, 6.067, 9.716], [12.677, 8.752, 9.157], [6.887, 8.364, 11.904], [13.54, 7.731, 5.629], [2.727, 4.266, 12.249], [13.822, 4.058, 13.788], [4.727, 9.998, 8.268], [6.435, 4.024, 5.611], [8.049, 3.441, 9.55], [11.383, 4.554, 8.414], [6.504, 11.434, 5.093], [3.371, 3.363, 7.926], [9.809, 2.556, 13.043], [3.776, 2.123, 4.618], [1.354, 2.967, 9.916], [1.277, 8.022, 11.939], [1.233, 5.11, 2.316], [4.203, 10.92, 10.809], [6.9, 0.158, 4.402], [5.418, 6.954, 9.979], [1.173, 1.139, 4.302], [10.07, 8.572, 8.114]]}}, "structure_relaxed_by_dft": {"cubic_cell_side_angstrom": 13.894, "positions_angstrom": {"Ge": [[4.565, 8.929, 2.899], [5.037, 6.145, 5.086], [2.831, 12.621, 9.49], [10.74, 8.477, 5.587]], "Sb": [[11.76, 11.128, 2.027], [11.357, 7.151, 12.703], [2.686, 12.465, 4.32], [6.608, 13.671, 9.739], [10.756, 3.821, 1.321], [8.214, 6.313, 6.84], [7.833, 6.002, 13.152], [1.06, 8.874, 3.175], [10.307, 1.569, 4.462], [9.446, 13.674, 13.387], [2.64, 0.932, 1.127], [12.715, 11.493, 11.148]], "Se": [[9.794, 6.973, 0.83], [2.742, 5.939, 5.767], [9.535, 6.055, 11.17], [3.826, 12.73, 1.966], [9.034, 13.695, 3.099], [9.543, 6.673, 4.594], [3.351, 9.516, 4.806], [2.951, 9.315, 1.156], [0.372, 11.324, 3.78], [9.376, 13.297, 10.78], [12.708, 8.83, 1.54], [11.947, 1.779, 2.496], [12.118, 13.51, 5.351], [5.146, 6.613, 2.742], [6.522, 10.202, 2.685], [6.217, 7.899, 6.201], [13.154, 3.345, 6.124], [4.374, 13.698, 8.065], [7.456, 1.549, 7.998], [10.332, 10.518, 4.578]], "Te": [[10.381, 9.792, 11.829], [6.748, 12.821, 13.587], [2.889, 6.725, 13.793], [10.735, 12.281, 7.145], [4.04, 3.153, 2.313], [5.107, 1.059, 12.941], [3.17, 5.55, 8.245], [9.329, 10.505, 0.403], [1.205, 11.538, 7.733], [7.566, 11.399, 8.341], [6.17, 4.366, 10.945], [8.556, 3.93, 3.08], [12.502, 2.888, 11.282], [1.73, 8.934, 8.511], [11.434, 0.38, 9.157], [13.727, 0.975, 7.235], [1.457, 0.249, 11.096], [0.859, 10.447, 12.717], [12.96, 12.862, 13.622], [6.71, 2.715, 1.063], [12.764, 5.665, 3.76], [12.809, 5.452, 9.783], [12.865, 8.453, 8.953], [6.694, 8.508, 12.331], [13.278, 7.627, 5.728], [2.689, 4.071, 12.519], [0.046, 3.82, 13.456], [5.166, 9.935, 8.753], [6.221, 3.933, 5.629], [8.414, 3.312, 9.556], [11.415, 4.349, 7.696], [6.614, 11.298, 5.05], [3.895, 2.734, 8.302], [9.122, 2.699, 13.128], [3.705, 2.341, 5.004], [1.307, 2.469, 9.414], [1.571, 7.795, 11.618], [1.305, 5.472, 2.596], [4.143, 11.005, 11.059], [6.747, 13.892, 4.233], [5.792, 7.044, 10.068], [1.234, 1.099, 3.888], [9.787, 8.451, 8.028]]}}, "run_times": ["a learned potential's quench at 0.5 K/ps in LAMMPS, 4 melts to a run, 4 runs (399 to 401 atoms): 4,050 to 5,457 s each on 4 vCPUs (AMD EPYC, Intel Xeon).", "a learned potential's quench of 6 small cells in LAMMPS (79 atoms): 247 s on 4 vCPUs (AMD EPYC).", "r²SCAN-D3 relaxation, 6 runs (79 to 81 atoms): 224 to 988 s each on 16 vCPUs (AMD EPYC, Intel Xeon).", "r²SCAN-D3 single point, 6 runs (79 to 81 atoms): 9 to 31 s each on 16 vCPUs (AMD EPYC, Intel Xeon).", "HSE06 single point, 6 runs (79 to 81 atoms): 36 to 56 s each on 16 vCPUs (AMD EPYC, Intel Xeon)."]}